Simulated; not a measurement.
{"formula": "La2Pd2Au", "space_group": "Cmmm", "property": "plasma frequency and Fermi velocity", "method": {"name": "r²SCAN", "program": "The DFT code and BoltzTraP2 26.3.1", "known_error": "In our tests on 28 metals, its plasma frequencies missed the measured ones by 13% in the median and were mostly too high, most of all in the magnets Fe and FeSn, at 1.7 and 2.6 times the measured."}, "notes": ["BoltzTraP2 interpolated the bands from 290 irreducible k-points. The sums over the Fermi surface are at 300 K, without spin–orbit coupling. The plasma frequency is Drude's, unscreened. All electrons are taken to have one mean free path λ, which isn't calculated. Correlations that make electrons heavier are left out."], "caution": "The crystal's structure or ground state is in some doubt; see the notes after the results.", "values": {"plasma_frequency_eV": 4.22, "rms_fermi_velocity_1e5_m_per_s": 4.89, "resistivity_times_mean_free_path_1e-16_ohm_m2": 14.3, "lowest_plasma_frequency_eV": 4.06, "highest_plasma_frequency_eV": 4.49, "resistivity_times_mean_free_path_along_best_axis_1e-16_ohm_m2": 12.8, "resistivity_times_mean_free_path_along_worst_axis_1e-16_ohm_m2": 15.3}, "structure": {"cell": {"a": 4.114, "b": 15.003, "c": 3.876}, "sites": [["La", "4i", 0, 0.1255, 0], ["Pd", "4j", 0, 0.3115, 0.5], ["Au", "2c", 0.5, 0, 0.5]], "relaxed_in": "r²SCAN", "starting_structure": "a guess, made by putting other elements into another crystal's structure, and relaxing or resizing it with learned potentials"}, "ground_state": {"method": "r²SCAN", "program": "dft", "energy_above_hull_meV_per_atom": 3, "magnetic_order": "none"}, "notes_on_the_results": {"notes": ["The plasma frequency is 4.49 eV along a, 4.08 along c and 4.06 along b, with a root mean square of 4.22. On their own k-mesh, these sums have 0.68 states per eV and atom at the Fermi level.", "The resistivity times λ is 12.8 × 10⁻¹⁶ Ω m² along a, 15.0 along b and 15.3 along c, with a harmonic mean of 14.3.", "The remaining notes are on the crystal's structure and ground state.", "Learned potentials relaxed some other structures of this formula and put them higher, and DFT didn't calculate them, so one may still be lower."]}, "run_times": {"this_property": ["r²SCAN single point with band energies, 3 runs (5 atoms, 384 k-points): from 16 s (bands at 116 k-points) to 25 s (bands at 290 k-points) on 4 vCPUs (AMD EPYC), summing to 63 s.", "BoltzTraP2, band interpolation and Boltzmann transport, 2 runs (5 atoms, 5 bands): 6 s (116 irreducible k-points) and 6 s (290 irreducible k-points) on 4 vCPUs (Intel Xeon).", "Together these used 5.0 vCPU-minutes."]}}